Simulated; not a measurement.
{"formula": "Ti6AuAs2", "space_group": "P-62m", "property": "plasma frequency and Fermi velocity", "method": {"name": "r²SCAN", "program": "The DFT code and BoltzTraP2 26.3.1", "known_error": "In our tests on 28 metals, its plasma frequencies missed the measured ones by 13% in the median and were mostly too high, most of all in the magnets Fe and FeSn, at 1.7 and 2.6 times the measured."}, "notes": ["BoltzTraP2 interpolated the bands from 140 irreducible k-points. The sums over the Fermi surface are at 300 K, without spin–orbit coupling. The plasma frequency is Drude's, unscreened. All electrons are taken to have one mean free path λ, which isn't calculated. Correlations that make electrons heavier are left out."], "structure": {"cell": {"a": 7.025, "c": 3.484}, "sites": [["Ti", "3f", 0.4143, 0, 0], ["Ti", "3g", 0.7321, 0, 0.5], ["Au", "1a", 0, 0, 0], ["As", "2d", "1/3", "2/3", 0.5]], "relaxed_in": "r²SCAN", "starting_structure": "a guess, made by putting other elements into a structure that a learned potential had relaxed, and scaling its cell"}, "values": {"plasma_frequency_eV": 2.89, "rms_fermi_velocity_1e5_m_per_s": 2.88, "resistivity_times_mean_free_path_1e-16_ohm_m2": 17.4, "lowest_plasma_frequency_eV": 1.82, "highest_plasma_frequency_eV": 4.29, "resistivity_times_mean_free_path_along_best_axis_1e-16_ohm_m2": 7.65, "resistivity_times_mean_free_path_along_worst_axis_1e-16_ohm_m2": 48.5}, "ground_state": {"method": "r²SCAN", "program": "dft", "energy_above_hull_meV_per_atom": 74, "magnetic_order": "none"}, "notes_on_the_results": {"notes": ["The plasma frequency is 1.82 eV in the ab plane and 4.29 along c, with a root mean square of 2.89. On their own k-mesh, these sums have 0.64 states per eV and atom at the Fermi level.", "The resistivity times λ is 48.5 × 10⁻¹⁶ Ω m² in the ab plane and 7.65 along c, with a harmonic mean of 17.4."]}, "run_times": {"this_property": ["r²SCAN single point with band energies, 2 runs (9 atoms, 396 k-points): 23 s (bands at 56 k-points) and 33 s (bands at 140 k-points) on 4 vCPUs (AMD EPYC).", "r²SCAN single point with band energies (9 atoms, 396 k-points, bands at 320 k-points): 20 s on 16 vCPUs (AMD EPYC).", "BoltzTraP2, band interpolation and Boltzmann transport, 2 runs (9 atoms, 10 bands): 4 s (56 irreducible k-points) and 5 s (140 irreducible k-points) on 4 vCPUs (AMD EPYC).", "Together these used 9.7 vCPU-minutes."]}}